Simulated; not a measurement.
{"reaction": "MoOClI3 + HI → MoOI4 + HCl", "what": "Protolysis in the gas: the I of HI takes the place of Cl on Mo, and that leaves with its H.", "about": "One reaction of two uncharged molecules in the gas. The first is a precursor for atomic layer or chemical vapour deposition, a fragment of one or the product of its earlier exchanges, and the other a co-reactant, etchant, by-product or radical that it may meet. Such reactions run where doses overlap, and are only analogues of those on a surface. The reaction was listed by rule, so the same pair may react faster in another way, and its molecules may never have been made. Each is taken as a monomer, though some, such as BH3 and many of Al's, dimerise. Formulas show which atoms are joined, and no multiple bonds.", "method": {"program": "PySCF 2.15.1, in Gaussian basis sets with density fitting. Elements beyond Kr have scalar-relativistic core potentials, and lighter ones no relativity.", "search": "The learned potential OrbMol-v2 searched each molecule's shapes, conformers and spins. It sought the path from random guesses with the bonds half made, and by drawing the free molecules together, and followed each saddle down on both sides. Isomers of one complex are taken to interconvert freely.", "structures": "The lowest few forms of each molecule and the lowest path's saddles were relaxed in ωB97X-D3(BJ), in def2-TZVP with def2-SVP on C and H. So were that path's intermediates, and the reactants' complex and the deepest one where the potential binds them by over 34 kJ/mol, in one whole spin. That functional also gave the harmonic vibrations (by finite differences), the dipoles, the Mayer bond orders and the Hirshfeld charges, whose free atoms are spherical, spin-restricted Hartree–Fock ones.", "energies": "Single points on those structures in def2-TZVPD, with no counterpoise correction. ωB97M-V is the main method, and each molecule has the spin that is lowest in it. Open shells are unrestricted, and so is a singlet saddle, pair's complex or molecule with a partly filled d shell, where ωB97X-D3(BJ) finds that lower. Those states were tested for stability only in that functional, from which the others start. The d⁰ molecules of Cr, Ru and Os were tested too, unless a doubt says otherwise, but are taken as open shells only where all four functionals prefer that by 8 kJ/mol or more, since exact exchange favours it. Other singlet molecules are restricted and untested. r²SCAN has no exact exchange, and usually puts barriers too low. Spin–orbit coupling is left out, but for the levels of free O, OH and halogen atoms, which are from separate first-order PBE0 runs in our DFT code.", "thermal_terms": "Ideal gases at 1 bar, of rigid rotors with unscaled harmonic vibrations, each in one conformer. The entropy of modes under about 100 cm⁻¹ is damped by Grimme's formula. All the methods share these terms.", "rates": "Transition-state theory from the free reactants over each saddle, with Eckart's tunnelling. That is in series with their meeting, as hard spheres 5 Å across, and with the products' parting, by detailed balance with such a meeting (or for a single product, with its falling apart at kT/h). They're forward rates, in the limit of high pressure, with any complex in a steady state. An error of 10 kJ/mol changes one eightfold at 300 °C. The shared entropies' error can be tenfold too, and isn't in the spread."}, "known_errors": ["Against measurements on small molecules, ωB97M-V missed three of our five marks. Its reaction enthalpies are off by 7 kJ/mol on average (8%) in 27 cases with no transition metal, which passed, and by 20 (24%) in 14 with one, which missed. Its 16 rates of abstraction are off threefold on average, which passed. Its 12 other rates are off twentyfold, and their changes between like cases by 106%, which missed. The worst are its only two of transition metals: Ti(NMe2)4 with NH3 is ten million times too slow, for no known reason, and Fe(CO)4 with H2, which changes spin, 20,000 times too fast. Its 20 activation energies are off by 7 kJ/mol (42%), which missed. In that order CCSD(T), which lacks that Ti case, is off by 6%, 16%, elevenfold, eightfold and 21%. Four more cases have no calculated rate. Nearly all the rates are of silanes and germanes, and none is of Mo, W, Ru, Rh or Ir, nor of an exchange between centres, a silylation, an addition to an oxo or a transfer of O.", "In 47 random cases with a rate, most of them small, a separate search from other random starts gave one over ten times higher in 1 (2%), by 300,000 times, and over ten times lower in 2.", "DFT refines only the potential's lowest saddle for a stage, unless that fails. "], "molecules": {"MoOClI3": {"spin": "singlet", "reacting_bonds": ["Mo–Cl 2.25 Å, order 1.04"], "charges_e": ["Mo +0.60"], "dipole_D": 0.55, "symmetry_number": 1}, "HI": {"spin": "singlet", "reacting_bonds": ["H–I 1.61 Å, order 0.99"], "dipole_D": 0.51, "symmetry_number": 1}, "MoOI4": {"spin": "singlet", "reacting_bonds": ["Mo–I 2.62 Å, order 1.18"], "charges_e": ["Mo +0.60"], "dipole_D": 0.46, "symmetry_number": 4}, "HCl": {"spin": "singlet", "reacting_bonds": ["H–Cl 1.28 Å, order 0.99"], "dipole_D": 1.26, "symmetry_number": 1}}, "reaction_enthalpy_at_298_K_kJ_mol": {"ωB97M-V": 5.2, "PW6B95-D3(BJ)": 0.8, "PBE0-D3(BJ)": 0.3, "r²SCAN-D4": 4.4, "range": "4.9 kJ/mol, of values near zero", "signs": "too near zero to tell"}, "of_which_zero_point_kJ_mol": 0.4, "reaction_entropy_at_298_K_J_mol_K": -4.3, "ωB97M-V_reaction_free_energy_at_1_bar_kJ_mol": {"100 °C": 7.3, "200 °C": 8.4, "300 °C": 9.7, "400 °C": 11.1}, "paths": [{"whole_spin": "singlet", "tries": 192, "path": "The lowest found. A lower one may exist.", "stages": [{"saddle_between": "the reactants' complex and the products' complex, by descents in DFT", "imaginary_mode_cm-1": "356i", "enthalpy_over_the_free_reactants_at_298_K_kJ_mol": {"ωB97M-V": 42.1, "PW6B95-D3(BJ)": 26.6, "PBE0-D3(BJ)": 26.6, "r²SCAN-D4": 29.4, "range": "15.5 kJ/mol, 50% of their mean size", "signs": "agree"}, "of_which_zero_point_kJ_mol": -0.7, "entropy_at_298_K_J_mol_K": -158.5, "parting": ["Mo–Cl 2.55 Å, order 0.73", "H–I 1.70 Å, order 0.73"], "forming": ["Mo–I 2.99 Å, order 0.58", "H–Cl 1.88 Å, order 0.19"], "charge_on_the_first_reactants_atoms_e": -0.11, "structure_Å": "Mo 0.00 0.00 0.00; Cl 1.60 -0.33 -1.96; I 1.01 -2.29 0.77; I 1.56 1.60 1.21; I -1.15 1.66 -1.66; O -1.29 -0.09 1.00; I -1.40 -1.90 -1.84; H 0.13 -1.40 -2.39"}]}], "rates": {"°C": [100, 200, 300, 400], "log10_rate_constant_cm3_per_molecule_and_s": {"ωB97M-V": [-20.6, -19.2, -18.3, -17.7], "PW6B95-D3(BJ)": [-18.4, -17.5, -16.9, -16.5], "PBE0-D3(BJ)": [-18.4, -17.5, -16.9, -16.5], "r²SCAN-D4": [-18.8, -17.8, -17.2, -16.7], "range": [2.2, 1.7, 1.4, 1.2]}, "ωB97M-V_log10_chance_per_collision": [-10.9, -9.6, -8.8, -8.1], "ωB97M-V_limited_at_300_°C_by": "a saddle", "ωB97M-V_tunnelling_factor_at_the_highest_saddle": [1.1, 1.1, 1.0, 1.0]}, "doubts": ["Some of these results are doubtful; see the notes after them."], "notes_on_the_results": {"doubts": ["On the potential the singlet saddle's descent towards the reactants stops in a strained form, about 23 kJ/mol over them. The way between the two wasn't sought, so the barrier may be higher."]}, "run_times": ["search over shapes, conformers and spins, with the learned potential OrbMol-v2, 4 runs (2 to 6 atoms): 7 to 14 s each on 4 vCPUs (AMD EPYC, Intel Xeon).", "ωB97X-D3(BJ) relaxations and vibrations, and single points in four functionals, in PySCF, 2 runs (6 atoms): 852 to 879 s each on 8 vCPUs (AMD EPYC).", "ωB97X-D3(BJ) relaxations and vibrations, and single points in four functionals, in PySCF, 2 runs (2 atoms): 8 to 11 s each on 4 vCPUs (AMD EPYC).", "search for a reaction's path, with the learned potential OrbMol-v2, 2 runs (8 atoms): 91 to 312 s each on 16 vCPUs (AMD EPYC, Intel Xeon).", "ωB97X-D3(BJ) saddle search and vibrations, and single points in four functionals, in PySCF (8 atoms): 2,750 s on 16 vCPUs (AMD EPYC).", "CCSD(T) in a triple-zeta basis, and MP2 in that and a quadruple-zeta one, in PySCF (8 atoms): 7,633 s on 32 vCPUs (AMD EPYC).", "CCSD(T) in a triple-zeta basis, and MP2 in that and a quadruple-zeta one, in PySCF, 2 runs (6 atoms): 110 to 3,371 s each on 16 vCPUs (AMD EPYC).", "CCSD(T) in a triple-zeta basis, and MP2 in that and a quadruple-zeta one, in PySCF, 2 runs (2 atoms): 4 to 5 s each on 4 vCPUs (AMD EPYC)."]}